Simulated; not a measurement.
{"property": "how strain changes a point defect's energies", "host": "quartz-type GeO2", "formula": "GeO2", "defect": "Si on a site of Ge", "symbol": "Si_Ge", "method": "Plane-wave PAW DFT, in a supercell of 126 sites with one k-point away from Γ, Gaussian smearing of 0.01 eV and no symmetry, at 0 K and without vibrations, dispersion or spin–orbit coupling. Each charge starts from its own lowest site, structure and spin, which a search of many sites, rebonded shapes and random moves had found in r²SCAN and HSE06, without strain and with an older build. HSE06 relaxed the atoms to 0.005 eV/Å without strain, and to 0.01 at each strain of the series. DD-r²SCAN and r²SCAN each moved the atoms again, without strain. Each method has its own lattice and elastic constants, and its cutoff's middle is 510 eV in HSE06, 570 eV in DD-r²SCAN and 570 eV in r²SCAN. DD-r²SCAN is a dielectric-dependent global hybrid on r²SCAN, whose 33.9% of exact exchange is the inverse of r²SCAN's optical permittivity. Each relaxed cell was searched for lower electronic states. A strained one starts from the unstrained structure and magnetic order, so another form may come lower under strain. Dipoles come from the stress less the perfect supercell's, averaged over the defect's own symmetry.", "known_error": "Against measurements, and as a share of their mean size, HSE06 missed the volumes of 12 dopants in Si, Ge, GaAs and diamond by 20% on average, the pressure shifts of 16 levels in Si, Ge, GaAs and InP by 19%, and the traceless dipoles of 6 defects in Si and diamond by 26%, with every clear sign right. Most of those levels' shifts are largely the band's own. No other host was checked, and so no oxide or nitride.", "definitions": "Strain and stress are positive in tension. The conventional cell's a lies along x and its b in the plane of x and y, and tensors are listed as xx, yy, zz, yz, xz and xy. The elastic dipole is minus the formation energy's slope in the strain, with the atoms' chemical potentials fixed. The relaxation volume is that energy's slope in the pressure, where 1 Å³ is 6.24 meV/GPa. It's the crystal's change of volume at a fixed number of sites. An atom's listed neighbours are only its nearest, and may leave out bonds that are over about a tenth longer. Under biaxial strain the crystal is a film on the named plane with a free face, and under uniaxial stress a bar along the named direction with free sides, both by linear elasticity. Slopes are for the printed orientation under each equivalent plane or direction. The series takes at each sign the one that lowers the energy most, as if the defect could turn. The values hold only for the printed form and its copies under the host's symmetry. Any form on an unlike site or along an unlike bond wasn't strained, though it can lie close in energy and have slopes of the other sign.", "notes": [], "host_crystal": {"space_group": "P3_121", "a_b_c_Å": {"HSE06": [5.066, 5.066, 5.698], "DD-r²SCAN": [4.996, 4.996, 5.633], "r²SCAN": [4.987, 4.987, 5.675]}, "volume_per_atom_Å3": {"HSE06": 14.07, "DD-r²SCAN": 13.53, "r²SCAN": 13.58}, "bulk_modulus_GPa": {"HSE06": 37, "DD-r²SCAN": 39, "r²SCAN": 40}, "elastic_constants_in_HSE06_GPa": {"C11": 62, "C12": 19, "C13": 22, "C14": -3, "C24": 3, "C33": 99, "C44": 37, "C56": -3, "C66": 22}, "band_gap_eV": {"HSE06": 5.51, "DD-r²SCAN": 7.84, "r²SCAN": 4.22}, "gap_under_pressure_meV_per_GPa": {"HSE06": 56.0, "DD-r²SCAN": 51.3, "r²SCAN": 41.7}}, "states": [{"charge": 0, "net_spin_μB": 0, "structure_in_HSE06": {"point_group_within_0.1_Å": "2", "in_words": "One Si has 4 O at 1.62 Å, and lies on a site of Ge, which in the perfect crystal has 4 neighbours at a mean 1.74 Å.", "nearest_atoms_Å": ["Si 0.00 0.00 0.00", "O -0.89 -0.55 -1.24", "O 1.51 0.22 -0.55", "O -0.56 1.42 0.56", "O -0.03 -1.05 1.24"]}, "Bader_charges_and_volumes_in_HSE06": "Si +3.33 e and 2.8 Å³; the perfect host's Ge +2.60 e and 7.5 Å³; the perfect host's O -1.30 e and 17.3 Å³", "elastic_dipole_eV": {"HSE06": [-0.9, -0.5, -1.7, 0.1, -0.2, 0.3], "DD-r²SCAN": [-0.8, -0.5, -1.7, 0.1, -0.2, 0.3], "r²SCAN": [-0.7, -0.5, -1.8, 0.1, -0.1, 0.2]}, "relaxation_volume_Å3": {"HSE06": -3.9, "DD-r²SCAN": -3.5, "r²SCAN": -3.3}, "slopes_of_the_formation_energy": {"meV_per_%_of_biaxial_strain": {"(0 0 1)": {"HSE06": 7, "DD-r²SCAN": 7, "r²SCAN": 4}}, "meV_per_%_of_strain_under_uniaxial_stress": {"[1 0 0], [0 1 0]": {"HSE06": 5, "DD-r²SCAN": 4, "r²SCAN": 3}, "[1 1 0]": {"HSE06": -1, "DD-r²SCAN": -2, "r²SCAN": -2}}}}], "agreement_of_the_methods": "Each of the defect's volumes and slopes has 3 methods. Of the 1 that aren't close to zero, they agree on every sign, and their range is a median 17% of the largest size.", "series_in_HSE06": {"hydrostatic_pressure": {"volume_change_%": [-1.5, 0.0, 1.5], "pressure_GPa": [0.57, 0.0, -0.55], "band_gap_eV": [5.543, 5.513, 5.48], "charge_0": {"change_in_formation_energy_meV": [-13, 0, 12], "mean_distance_from_Si_to_its_4_nearest_O_Å": [1.623, 1.623, 1.624]}}, "biaxial_strain_on_(0 0 1)": {"strain_%": [-2.0, -1.0, 0.0, 1.0, 2.0], "stress_GPa": [-1.51, -0.73, 0.0, 0.7, 1.36], "volume_change_per_unit_strain": 1.55, "band_gap_eV": [5.557, 5.546, 5.513, 5.474, 5.432], "charge_0": {"change_in_formation_energy_meV": [-11, -6, 0, 6, 13], "mean_distance_from_Si_to_its_4_nearest_O_Å": [1.623, 1.623, 1.623, 1.624, 1.624]}}, "uniaxial_stress_along_[1 0 0]_unless_another_is_named": {"strain_%": [-1.0, 0.0, 1.0], "stress_GPa": [-0.52, 0.0, 0.54], "volume_change_per_unit_strain": 0.58, "band_gap_eV": [5.525, 5.513, 5.498], "charge_0": {"direction": ["[1 0 0]", null, "[1 1 0]"], "change_in_formation_energy_meV": [-4, 0, -2], "mean_distance_from_Si_to_its_4_nearest_O_Å": [1.623, 1.623, 1.623]}}}, "run_times": ["HSE06 relaxation and search for lower states of the perfect supercell, in the DFT code (126 atoms): 28 s on one H200.", "HSE06 relaxation and search for lower states, in the DFT code (126 atoms): 25 s on one H100.", "HSE06 relaxations and searches for lower states under strain of the perfect supercell, in the DFT code, 4 runs (126 atoms): 38 to 70 s each on one H200.", "HSE06 relaxations and searches for lower states under strain, in the DFT code (126 atoms): 146 s on one H100.", "DD-r²SCAN relaxation and search for lower states of the perfect supercell, in the DFT code (126 atoms): 34 s on one H200.", "DD-r²SCAN relaxation and search for lower states, in the DFT code (126 atoms): 39 s on one H100.", "r²SCAN relaxation and search for lower states of the perfect supercell, in the DFT code (126 atoms): 163 s on 8 vCPUs (AMD EPYC).", "r²SCAN relaxation and search for lower states, in the DFT code (126 atoms): 123 s on 8 vCPUs (AMD EPYC)."]}